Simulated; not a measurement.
{"series": "Pairs of Y on a site of Al with a defect on a site of Al in wurtzite AlN, at the charge +1", "what_changes": "the partner", "about": "These values are gathered from the members' own records, and the series may have further members that aren't given here. A pair of members is compared in the methods that have both. The methods disagree on it if two put it in opposite orders, each by more than any stated margin, and it's otherwise too close to tell if one is within that margin. Signs are counted likewise. A percentage is null where the mean size is within the margin. Agreement between methods doesn't show that they're right.", "quantities": [{"quantity": "the relaxation volume with the Fermi level tied to the conduction band's edge, in Å³", "methods_and_checks": ["Plane-wave PAW DFT, from supercells' stresses, with each method on its own lattice. Against measurements, and as a share of their mean size, HSE06 missed the volumes of 12 dopants in Si, Ge, GaAs and diamond by 20% on average, the pressure shifts of 16 levels in Si, Ge, GaAs and InP by 19%, and the traceless dipoles of 6 defects in Si and diamond by 26%, with every clear sign right. Most of those levels' shifts are largely the band's own. No other host was checked, and so no oxide or nitride."], "members": [{"member": "B on a site of Al", "HSE06": 15.2, "DD-r²SCAN": 15.5, "r²SCAN": 15.1}, {"member": "Hf on a site of Al", "HSE06": 27.2, "DD-r²SCAN": 27.3, "r²SCAN": 27.2}, {"member": "Mg on a site of Al", "HSE06": 23.8, "DD-r²SCAN": 23.8, "HSEsol": 23.0}, {"member": "Sc on a site of Al", "note": "In the search this pair lay above its separated parts at every Fermi level, so it isn't bound, and would last only while they can't move.", "HSE06": 26.0, "DD-r²SCAN": 26.2, "HSEsol": 25.1}, {"member": "Si on a site of Al", "HSE06": 15.9, "DD-r²SCAN": 16.1, "r²SCAN": 16.0}, {"member": "Ti on a site of Al", "HSE06": 21.9, "DD-r²SCAN": 22.1, "r²SCAN": 22.1}, {"member": "Zn on a site of Al", "HSE06": 23.1, "DD-r²SCAN": 23.4, "r²SCAN": 22.2}, {"member": "Zr on a site of Al", "HSE06": 27.6, "DD-r²SCAN": 27.9, "r²SCAN": 27.9}], "agreement": {"margin": 0.7, "all methods": {"on_each_member's_sign": {"agree": 8, "disagree": 0}, "on_each_pair's_order": {"agree": 24, "disagree": 0, "too_close_to_tell": 4}}, "DD-r²SCAN against HSE06": {"on_each_member's_sign": {"agree": 8, "disagree": 0}, "on_each_pair's_order": {"agree": 25, "disagree": 0, "too_close_to_tell": 3}, "mean_difference": 0.2, "mean_absolute_difference_as_percent_of_the_mean_size": 0.9, "mean_absolute_difference_in_changes_between_members_as_percent_of_their_mean_size": 2.2}, "r²SCAN against HSE06": {"on_each_member's_sign": {"agree": 6, "disagree": 0}, "on_each_pair's_order": {"agree": 12, "disagree": 0, "too_close_to_tell": 3}, "mean_difference": -0.0667, "mean_absolute_difference_as_percent_of_the_mean_size": 1.2, "mean_absolute_difference_in_changes_between_members_as_percent_of_their_mean_size": 7.2}, "HSEsol against HSE06": {"on_each_member's_sign": {"agree": 2, "disagree": 0}, "on_each_pair's_order": {"agree": 1, "disagree": 0}, "mean_difference": -0.85, "mean_absolute_difference_as_percent_of_the_mean_size": 3.4, "mean_absolute_difference_in_changes_between_members_as_percent_of_their_mean_size": 4.5}}}]}